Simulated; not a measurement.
{"property": "energy of slip along a plane", "host": "InN", "host_structure": "wurtzite", "slip": "slip by 1/3[-1 2 -1 0] on (1 0 -1 0)", "condition": "−3% of normal strain", "series": ["The slip by 1/3[-1 2 -1 0] on (1 0 -1 0) in wurtzite InN, by normal strain"], "definition": "It's the generalised stacking-fault energy: the excess over the perfect crystal, for each unit of area, as the crystal above a plane slips on that below. Its highest value is the unstable fault energy, and isn't a dislocation's Peierls barrier. On the straight path the atoms and the cell relax only along the normal. Its second half mirrors its first. No atom relaxes along the vector, and the plane keeps its smallest cell, so a lower route may exist. Where the plane has unlike gaps between its layers of atoms, the curve is for one of them, which the structure shows. The strain lies along the normal, with the plane's lattice held. Every functional's energy is at r²SCAN's constant normal stress, and counts the work done against that, which is most of the strain's effect, so their agreement on it says little.", "method": "r²SCAN, with plane waves and PAW, in a leaning periodic cell of 28 atoms with no vacuum, and one slip plane in its 21 Å. The learned potential PET-MAD mapped 143 shifts, up to 1.2 Å to either side of the straight path, in the unstrained neutral crystal. It found no route over 4% lower, and r²SCAN's top fell by under 2% when it was shaken and freed sideways. The plane waves faded out smoothly about a cutoff of 510 eV, with Gaussian smearing of 0.05 eV, and energies are taken to zero width. It was relaxed on 8×5×1 k-points, and its energy is on 13×8×1. The DFT code's search for lower electronic states ran on each final structure, and included magnetic ones. HSE06, PBEsol and LDA repeated the highest points as single points on r²SCAN's structures, at 480, 480 and 480 eV. The structures were scaled by 0.998 for PBEsol and 0.988 for LDA, which brings the pure host to that functional's own volume. HSE06 took the coarser mesh, and its energies add r²SCAN's change from that to the finer one. There is no spin–orbit coupling, and no vibration or temperature. Neighbours are listed out to 2.64 Å, or to 1.22 times the nearest one's distance if that is more.", "known_errors": "The energy of slip hasn't been checked against measurements. Cells half as long again moved six curves' tops by 0.3% on average. A search on a wider grid, with about four times the points, found no lower unbroken path for any of 20 curves drawn at random. The effect of strain or of carriers hasn't been checked against measurements.", "doubts": ["Some of these results are doubtful; see the notes after them."], "geometry_r2SCAN": {"vector_in_the_printed_cells_ang": [-3.548, 0.0, 0.0], "its_length_ang": 3.548, "gap_between_the_atomic_planes_ang": 2.006}, "straight_path": {"highest_energy_mJ_per_m2": {"r2SCAN": 1581, "HSE06": 1726, "PBEsol": 1484, "LDA": 1548}, "agreement": "The methods agree on the sign. They span 242, or 15% of their mean size.", "its_share_of_the_vector": 0.5, "steepest_slope_r2SCAN_GPa": 14.72, "curve_r2SCAN": {"share_of_the_vector": [0.083, 0.167, 0.25, 0.333, 0.417, 0.5], "energy_mJ_per_m2": [67.8, 284, 632, 1059, 1432, 1581], "restoring_stress_GPa": [4.87, 9.68, 13.63, 14.49, 9.64, 0.0], "expansion_along_the_normal_ang": [0.0, 0.01, 0.03, 0.07, 0.1, 0.12], "gap_on_the_mesh_eV": [0.94, 0.88, 0.82, 0.75, 0.69, 0.67], "shortest_distance_across_the_plane_ang": ["N–In 2.15", "N–In 2.18", "In–N 2.24", "N–In 2.34", "In–N 2.50", "N–In 2.70"]}, "at_the_highest_point_r2SCAN": {"on_the_coarser_mesh_mJ_per_m2": 1584, "nearest_inequivalent_atoms": [{"element": "N", "height_ang": -4.04, "neighbours_ang": "1 In at 2.132, 2 In at 2.143, 1 In at 2.151", "bader_charge_e": -1.56}, {"element": "In", "height_ang": -4.04, "neighbours_ang": "1 N at 2.127, 2 N at 2.143, 1 N at 2.151", "bader_charge_e": 1.56}, {"element": "N", "height_ang": -2.04, "neighbours_ang": "1 In at 2.127, 1 In at 2.151, 2 In at 2.179", "bader_charge_e": -1.52}, {"element": "In", "height_ang": -2.03, "neighbours_ang": "1 N at 2.132, 1 N at 2.151, 2 N at 2.215", "bader_charge_e": 1.5}, {"element": "In", "height_ang": -0.99, "neighbours_ang": "1 N at 2.153, 2 N at 2.179", "bader_charge_e": 1.54}, {"element": "N", "height_ang": -0.91, "neighbours_ang": "1 In at 2.153, 2 In at 2.215", "bader_charge_e": -1.52}], "cell_ang": [[3.548, 0.0, 0.0], [0.0, 5.722, 0.0], [0.0, 0.0, 20.981]], "atoms_ang": ["In 0.000 5.719 0.939", "N 0.000 3.568 0.940", "N 1.774 0.707 1.906", "In 1.774 2.858 1.904", "In 1.774 5.719 3.922", "N 1.774 3.568 3.917", "N 0.000 0.707 4.891", "In 0.000 2.858 4.887", "In 0.000 5.719 6.902", "N 0.000 3.568 6.892", "N 1.774 0.707 8.022", "In 1.774 2.858 7.940", "In 0.000 5.719 9.924", "N 0.000 3.568 9.842", "N 1.774 0.707 10.972", "In 1.774 2.858 10.962", "In 1.774 5.719 12.976", "N 1.774 3.568 12.972", "N 0.000 0.707 13.947", "In 0.000 2.858 13.942", "In 0.000 5.719 15.959", "N 0.000 3.568 15.958", "N 1.774 0.707 16.924", "In 1.774 2.858 16.924", "In 1.774 5.719 18.939", "N 1.774 3.568 18.941", "N 0.000 0.707 19.904", "In 0.000 2.858 19.905"]}}, "perfect_crystal_r2SCAN": {"space_group": "P6_3mc (186)", "unstrained_cell_to_which_the_indices_refer": {"a_ang": 3.548, "b_ang": 3.548, "c_ang": 5.722, "alpha": 90.0, "beta": 90.0, "gamma": 120.0}, "bulk_modulus_at_fixed_shape_and_sites_GPa": 140, "unstrained_gap_eV": 0.08, "stress_xx_yy_zz_GPa_tension_positive": [-3.7, -3.0, -6.9], "atoms": [{"element": "In", "neighbours_ang": "3 N at 2.139, 1 N at 2.151", "bader_charge_e": 1.56}, {"element": "N", "neighbours_ang": "3 In at 2.139, 1 In at 2.151", "bader_charge_e": -1.56}]}, "notes_on_the_results": {"doubts": ["In HSE06 the DFT code warned of gap_may_close. That is a numerical caution on a cell with little or no gap, and not a finding."]}, "run_times": ["r²SCAN relaxation of the perfect crystal, in the DFT code (4 atoms): 14 s on 8 vCPUs (AMD EPYC).", "a search of paths of slip on the learned potential PET-MAD (16 atoms): 24 s on 16 vCPUs (AMD EPYC).", "r²SCAN single points of the perfect crystal, in the DFT code (28 atoms): 589 s on 8 vCPUs (Intel Xeon).", "r²SCAN relaxations and single points along a slip, in the DFT code, 7 runs (28 atoms): 68 to 196 s each on 16 vCPUs (AMD EPYC, Intel Xeon).", "HSE06 single points on r²SCAN's structures, in the DFT code (28 atoms): 298 s on 16 vCPUs (AMD EPYC).", "PBEsol search for the perfect crystal's volume, in the DFT code (4 atoms): 5 s on 8 vCPUs (AMD EPYC).", "PBEsol single points on r²SCAN's structures, in the DFT code (28 atoms): 73 s on 16 vCPUs (AMD EPYC).", "LDA search for the perfect crystal's volume, in the DFT code (4 atoms): 6 s on 8 vCPUs (AMD EPYC).", "LDA single points on r²SCAN's structures, in the DFT code (28 atoms): 232 s on 16 vCPUs (Intel Xeon)."]}